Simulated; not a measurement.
{"formula": "La2Pt2Ge", "space_group": "Immm", "property": "plasma frequency and Fermi velocity", "method": {"name": "r²SCAN", "program": "The DFT code and BoltzTraP2 26.3.1", "known_error": "In our tests on 28 metals, its plasma frequencies missed the measured ones by 13% in the median and were mostly too high, most of all in the magnets Fe and FeSn, at 1.7 and 2.6 times the measured."}, "notes": ["BoltzTraP2 interpolated the bands from 766 irreducible k-points. The sums over the Fermi surface are at 300 K, without spin–orbit coupling. The plasma frequency is Drude's, unscreened. All electrons are taken to have one mean free path λ, which isn't calculated. Correlations that make electrons heavier are left out."], "structure": {"cell": {"a": 4.59, "b": 5.697, "c": 8.698}, "sites": [["La", "4i", 0, 0, 0.3005], ["Pt", "4g", 0, 0.2606, 0], ["Ge", "2b", 0, 0.5, 0.5]], "relaxed_in": "r²SCAN", "starting_structure": "a guess, made by putting other elements into a known structure and scaling its cell"}, "values": {"plasma_frequency_eV": 3.08, "rms_fermi_velocity_1e5_m_per_s": 5.33, "resistivity_times_mean_free_path_1e-16_ohm_m2": 29.0, "lowest_plasma_frequency_eV": 2.63, "highest_plasma_frequency_eV": 3.64, "resistivity_times_mean_free_path_along_best_axis_1e-16_ohm_m2": 22.6, "resistivity_times_mean_free_path_along_worst_axis_1e-16_ohm_m2": 36.7}, "ground_state": {"method": "r²SCAN", "program": "dft", "energy_above_hull_meV_per_atom": 101, "magnetic_order": "none"}, "notes_on_the_results": {"notes": ["The plasma frequency is 3.64 eV along a, 2.87 along c and 2.63 along b, with a root mean square of 3.08. On their own k-mesh, these sums have 0.29 states per eV and atom at the Fermi level.", "The resistivity times λ is 22.6 × 10⁻¹⁶ Ω m² along a, 31.2 along c and 36.7 along b, with a harmonic mean of 29.0."]}, "run_times": {"this_property": ["r²SCAN single point with band energies, 2 runs (5 atoms, 540 k-points): 14 s (bands at 115 k-points) and 18 s (bands at 298 k-points) on 4 vCPUs (AMD EPYC).", "r²SCAN single point with band energies, 3 runs (5 atoms, 540 k-points): from 9 s (bands at 320 k-points) to 12 s (bands at 766 k-points) on 16 vCPUs (AMD EPYC), summing to 30 s.", "BoltzTraP2, band interpolation and Boltzmann transport, 3 runs (5 atoms, 5 bands): from 6 s (115 irreducible k-points) to 9 s (766 irreducible k-points) on 4 vCPUs (AMD EPYC), summing to 22 s.", "Together these used 12 vCPU-minutes."]}}